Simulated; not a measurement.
{"formula": "Cm2GeCl2", "space_group": "P-3m1", "property": "Bader charges", "method": {"name": "r²SCAN+rVV10, with Bader's analysis of the density", "program": "our DFT code", "known_error": "In our tests on over 100 crystals, our DFT code's and VASP's mean charges of an element differed by 0.01 e in the median, and by about 0.3 e at most, in perchlorates, where our DFT code's match a calculation with all the electrons."}, "notes": ["A Bader charge is not an oxidation state: in a salt it's usually smaller, and in an alloy it also counts how the atoms share the space.", "Our own script averages the atoms' charges, and gives any maximum of the density on a bond between two like atoms of a non-metal or metalloid to those atoms.", "The values leave out spin–orbit coupling.", "The remaining notes are on the crystal's structure and ground state.", "Nearly all the compounds of Cm from which the hull is built are copies of like elements' compounds, so a missing competing phase is likelier than usual.", "r²SCAN+rVV10 can choose the wrong magnetic order, or give one to a crystal that really has none."], "caution": "The crystal's structure or ground state is in some doubt; see the notes after the results.", "values": {"mean_charges_e": {"Cm": 1.64, "Ge": -1.77, "Cl": -0.76}, "mean_basin_volumes_Å3": {"Cm": 21.5, "Ge": 31.4, "Cl": 31.1}}, "structure": {"cell": {"a": 4.192, "c": 9.019}, "sites": [["Cm", "2d", "1/3", "2/3", 0.1819], ["Ge", "1a", 0, 0, 0], ["Cl", "2d", "1/3", "2/3", 0.6473]], "relaxed_in": "r²SCAN+rVV10", "starting_structure": "a guess, made by putting other elements into another crystal's structure, with its cell estimated from like compounds, by learned potentials and a fit to DFT's volumes"}, "ground_state": {"method": "r²SCAN+rVV10", "program": "our DFT code", "energy_above_hull_meV_per_atom": 9, "magnetic_order": "antiferromagnetic"}, "notes_on_the_results": {"notes": ["The remaining notes are on the crystal's structure and ground state.", "In r²SCAN+rVV10, a gap as narrow as this crystal's is often half the real one, or less."]}, "run_times": {"this_property": ["Our DFT code, r²SCAN+rVV10 single point with Bader charges (10 atoms, 432 k-points, spin-polarised): 1.7 min on 16 vCPUs (Intel Xeon)."]}}